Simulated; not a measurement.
{"series": "The (001) films of Cu3Al (space group Pmmn) with both faces ending in Al and Cu that, as cut, lies 0.77 Å above the next layer, of Cu", "what_changes": "the thickness", "about": "These values are gathered from the members' own records, and the series may have further members that aren't given here. A pair of members is compared in the methods that have both. The methods disagree on it if two put it in opposite orders, each by more than any stated margin, and it's otherwise too close to tell if one is within that margin. Signs are counted likewise. A percentage is null where the mean size is within the margin. Agreement between methods doesn't show that they're right.", "quantities": [{"quantity": "the ballistic conductance per area along [100], in 1/(fΩ m²)", "methods_and_checks": ["Plane-wave DFT in VASP, for perfect, free-standing cuts through the crystal, relaxed in r²SCAN in their shortest repeat, and scaled to each other method's lattice. Sizes are nominal. The ballistic conductance counts the open channels at 300 K, and isn't a resistivity. It hasn't been checked against measurements."], "members": [{"member": "0.45 nm, of Al2Cu6", "r²SCAN": 1.15, "PBEsol": 1.15, "RPBE": 1.13}, {"member": "0.89 nm, of Al4Cu12", "r²SCAN": 0.785, "PBEsol": 0.802, "RPBE": 0.767}, {"member": "1.34 nm, of Al6Cu18", "r²SCAN": 0.867, "PBEsol": 0.875, "RPBE": 0.828}], "agreement": {"margin": 0.03, "all methods": {"on_each_member's_sign": {"agree": 3, "disagree": 0}, "on_each_pair's_order": {"agree": 3, "disagree": 0}}, "PBEsol against r²SCAN": {"on_each_member's_sign": {"agree": 3, "disagree": 0}, "on_each_pair's_order": {"agree": 3, "disagree": 0}, "mean_difference": 0.00833, "mean_absolute_difference_as_percent_of_the_mean_size": 0.9, "mean_absolute_difference_in_changes_between_members_as_percent_of_their_mean_size": 4.7}, "RPBE against r²SCAN": {"on_each_member's_sign": {"agree": 3, "disagree": 0}, "on_each_pair's_order": {"agree": 3, "disagree": 0}, "mean_difference": -0.0257, "mean_absolute_difference_as_percent_of_the_mean_size": 2.7, "mean_absolute_difference_in_changes_between_members_as_percent_of_their_mean_size": 5.8}}}, {"quantity": "the ballistic conductance per area along [010], in 1/(fΩ m²)", "methods_and_checks": ["Plane-wave DFT in VASP, for perfect, free-standing cuts through the crystal, relaxed in r²SCAN in their shortest repeat, and scaled to each other method's lattice. Sizes are nominal. The ballistic conductance counts the open channels at 300 K, and isn't a resistivity. It hasn't been checked against measurements."], "members": [{"member": "0.45 nm, of Al2Cu6", "r²SCAN": 1.42, "PBEsol": 1.43, "RPBE": 1.33}, {"member": "0.89 nm, of Al4Cu12", "r²SCAN": 0.834, "PBEsol": 0.835, "RPBE": 0.793}, {"member": "1.34 nm, of Al6Cu18", "r²SCAN": 0.76, "PBEsol": 0.774, "RPBE": 0.731}], "agreement": {"margin": 0.03, "all methods": {"on_each_member's_sign": {"agree": 3, "disagree": 0}, "on_each_pair's_order": {"agree": 3, "disagree": 0}}, "PBEsol against r²SCAN": {"on_each_member's_sign": {"agree": 3, "disagree": 0}, "on_each_pair's_order": {"agree": 3, "disagree": 0}, "mean_difference": 0.00833, "mean_absolute_difference_as_percent_of_the_mean_size": 0.8, "mean_absolute_difference_in_changes_between_members_as_percent_of_their_mean_size": 2.0}, "RPBE against r²SCAN": {"on_each_member's_sign": {"agree": 3, "disagree": 0}, "on_each_pair's_order": {"agree": 3, "disagree": 0}, "mean_difference": -0.0533, "mean_absolute_difference_as_percent_of_the_mean_size": 5.3, "mean_absolute_difference_in_changes_between_members_as_percent_of_their_mean_size": 9.2}}}, {"quantity": "the excess energy over the bulk and any surplus element, for the nominal surface, as a mean of both faces, in J/m²", "methods_and_checks": ["Plane-wave DFT in VASP, for perfect, free-standing cuts through the crystal, relaxed in r²SCAN in their shortest repeat, and scaled to each other method's lattice. Sizes are nominal. The ballistic conductance counts the open channels at 300 K, and isn't a resistivity. It hasn't been checked against measurements."], "members": [{"member": "0.45 nm, of Al2Cu6", "r²SCAN": 1.49, "PBEsol": 1.55, "RPBE": 1.12}, {"member": "0.89 nm, of Al4Cu12", "r²SCAN": 1.46, "PBEsol": 1.53, "RPBE": 1.11}, {"member": "1.34 nm, of Al6Cu18", "r²SCAN": 1.44, "PBEsol": 1.51, "RPBE": 1.08}], "agreement": {"margin": 0.03, "all methods": {"on_each_member's_sign": {"agree": 3, "disagree": 0}, "on_each_pair's_order": {"agree": 1, "disagree": 0, "too_close_to_tell": 2}}, "PBEsol against r²SCAN": {"on_each_member's_sign": {"agree": 3, "disagree": 0}, "on_each_pair's_order": {"agree": 1, "disagree": 0, "too_close_to_tell": 2}, "mean_difference": 0.0667, "mean_absolute_difference_as_percent_of_the_mean_size": 4.6, "mean_absolute_difference_in_changes_between_members_as_percent_of_their_mean_size": 20.0}, "RPBE against r²SCAN": {"on_each_member's_sign": {"agree": 3, "disagree": 0}, "on_each_pair's_order": {"agree": 1, "disagree": 0, "too_close_to_tell": 2}, "mean_difference": -0.36, "mean_absolute_difference_as_percent_of_the_mean_size": 24.6, "mean_absolute_difference_in_changes_between_members_as_percent_of_their_mean_size": 40.0}}}]}